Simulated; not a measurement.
{"material": "R3c ZnSnO₃(11-20) on P4₂/mnm ZnF₂(100)", "family": "junctions of semiconductors and insulators", "design": {"substrate": "ZnF2", "film": "ZnSnO3", "fit": 1}, "method": "One abrupt interface between two stoichiometric slabs in vacuum, at 0 K, with the film strained to the substrate. Indices are on the axes of each space group's standard setting. Each crystal was relaxed beforehand in r²SCAN+rVV10 in VASP. The learned potential PET-MAD ranked its faces and endings, and with D3 chose the arrangement, and but for magnetic metals and some other magnets set the film's thinning and inner displacements and each slab's far face, which DFT holds as they are. r²SCAN+rVV10 in our DFT code (PAW, 480 eV, dipole correction) relaxed up to 6 Å on each side of the interface, and the same atoms of each slab alone, for up to three pairs of endings. The values are those of the pair with the highest work of separation less the cost of its two cuts, which is the potential's less what the bare slabs gain in DFT. Band edges are those of the unstrained bulk crystals in HSE06, plus any spin–orbit shift from r²SCAN in VASP, lined up by the atoms' potentials in each slab's middle, and followed to the interface along any field there.", "check_against_measurements": {"summary": "The valence offsets were compared with published measurements on 103 pairs, whatever face was measured, and the conduction offsets on 40, many of them derived from measured gaps. They were 0.91 and 0.93 eV off (root mean square). Half of the valence offsets were within 0.38 eV, but 19 missed by over 1 eV, and the worst by 3.9 eV. Sorted afterwards, those with a face that is said to be made neutral by a partly filled plane, or with a warning of a field, did no better than predicting no change, and those with a gap of over 6 eV were about 1.2 eV off. The work and the dipole are unchecked. About a fifth of the library was added after this comparison: most of its magnets, ordered alloys and semimetals, every crystal of over 24 atoms, and those with Pr, Nd or a noble gas.", "properties": {"valence offset": {"bar": "missed, with a mean error in a change of 0.92 eV, against a bar of 0.35 and 1.76 for predicting no change", "least_change_taken_as_resolved": "0.95 eV"}, "conduction offset": {"bar": "missed, with a mean error in a change of 0.70 eV, against a bar of 0.35 and 1.42 for predicting no change", "least_change_taken_as_resolved": "0.95 eV"}}}, "known_limit": "Our DFT code often warns that a k-mesh, which is shifted off Γ, lacks the crystal's symmetry. For 107 bulk crystals with that warning, the HSE06 gaps were within 0.1 eV of VASP's. Its effect on the slabs is untested.", "warnings": ["Nothing tests how far the two crystals would react in time, or whether this interface could be grown. Other faces, endings or oxygen contents can give very different values."], "substrate": {"formula": "ZnF2", "space_group": "P4_2/mnm", "lattice_lengths_A": [4.683, 4.683, 3.132], "face": "(100)", "cells_in_the_ending": 1, "outer_planes_before_relaxing": "F, Zn at 0.9 Å, F at 1.8 Å, F at 2.3 Å", "on_the_relaxed_bare_face": "each element's outermost atom lies at a depth of 0.0 Å for F and 1.0 Å for Zn", "hse06_gap_eV": 6.15, "r2scan_rvv10_gap_without_spin_orbit_coupling_eV": 4.2, "spin_orbit_coupling_included": true, "bare_ionisation_energy_eV": 10.45, "bare_electron_affinity_eV": 4.3}, "film": {"formula": "ZnSnO3", "space_group": "R3c", "lattice_lengths_A": [5.268, 5.268, 13.991], "face": "(11-20)", "cells_in_the_ending": 1, "outer_planes_before_relaxing": "O₃, Zn₂Sn₂ at 1.0 Å, O₃ at 1.9 Å, O₃ at 2.8 Å", "on_the_relaxed_bare_face": "each element's outermost atom lies at a depth of 0.0 Å for O, 0.8 Å for Zn and 1.1 Å for Sn", "note": "The lattice lengths are the unstrained crystal's, and the bare levels the strained film's.", "hse06_gap_eV": 3.15, "r2scan_rvv10_gap_without_spin_orbit_coupling_eV": 1.97, "spin_orbit_coupling_included": true, "bare_ionisation_energy_eV": 8.65, "bare_electron_affinity_eV": 5.5}, "fit": "1 cell of ZnSnO₃(11-20) on 3 of ZnF₂(100), with [1-10-1] along [01-1], in 44.0 Å² and 142 atoms; the film is strained by +3.0% and +0.4% in the plane and −1.5% along its normal", "values": {"valence_offset_eV": 1.18, "conduction_offset_eV": -1.83, "work_of_separation_J_per_m2": 2.26, "shortest_distance_across_A": 1.9, "interface_dipole_eV": -0.62, "alignment": "straddling (type I), with the lower conduction edge in ZnSnO₃ and the higher valence edge in ZnSnO₃"}, "standard_errors": {}, "definitions": {"valence_offset_eV": "The film's valence edge less the substrate's.", "conduction_offset_eV": "The film's conduction edge less the substrate's.", "work_of_separation_J_per_m2": "The energy to part the interface into two relaxed slabs, with the film still strained.", "shortest_distance_across_A": "The shortest distance between an atom of the substrate and one of the film.", "interface_dipole_eV": "How far joining raises the film's levels against the substrate's, from where a common vacuum level puts them."}, "search": ["the learned potential PET-MAD, with D3's dispersion, relaxed 32 placings, and has a work of separation of 2.19 J/m² for this one", "ZnF₂ ends, before relaxing and in one cell of its face, in F, Zn at 0.9 Å, F at 1.8 Å, F at 2.3 Å", "ZnSnO₃ ends, before relaxing and in one cell of its face, in O₃, Zn₂Sn₂ at 1.0 Å, O₃ at 1.9 Å, O₃ at 2.8 Å"], "other_endings": [], "bonding": "shortest distance across 1.90 Å (O–Zn, the film's atom first); contacts within 1.17 times their covalent radii and 0.7 Å of both atoms' shortest: O–Zn 6.8 per nm² at 1.90–2.00 Å, Zn–F 2.3 per nm² at 1.96 Å, Sn–F 4.5 per nm² at 2.05–2.15 Å", "structure": {"cell_A": [[3.132, 4.683, 0.0], [-6.264, 4.683, 0.0], [0.0, 0.0, 50.4]], "symbols": "F Zn F F Zn F F Zn F F Zn F F Zn F F Zn F F Zn F F Zn F F Zn F F Zn F F Zn F F Zn F F Zn F F Zn F F Zn F F Zn F F Zn F F Zn F F Zn F F Zn F F Zn F F Zn F F Zn F F Zn F O O O Zn Zn Sn Sn O O O O O O Zn Zn Sn Sn O O O O O O Zn Zn Sn Sn O O O O O O Zn Zn Sn Sn O O O O O O Zn Zn Sn Sn O O O O O O Zn Zn Sn Sn O O O O O O Zn Zn Sn Sn O O O", "substrate_atoms": 72, "positions_from_the_learned_potential_A": [[-3.14, 6.41, 6.92], [-1.57, 6.99, 7.89], [-3.13, 8.05, 8.77], [-1.56, 5.66, 9.38], [-3.13, 4.69, 10.27], [-4.7, 3.75, 11.17], [-3.13, 6.09, 11.71], [-1.57, 7.02, 12.61], [-3.13, 7.95, 13.54], [-1.57, 5.61, 14.03], [-3.13, 4.68, 14.96], [-4.7, 3.76, 15.88], [-3.13, 6.1, 16.37], [-1.57, 7.02, 17.3], [-3.13, 7.95, 18.22], [-1.57, 5.61, 18.72], [-3.13, 4.68, 19.64], [-4.7, 3.77, 20.56], [-3.12, 6.11, 21.06], [-1.56, 7.03, 21.98], [-3.14, 7.97, 22.88], [-1.6, 5.58, 23.39], [-3.16, 4.71, 24.33], [-4.64, 3.48, 25.06], [-0.0, 1.72, 6.92], [-4.7, 6.99, 7.89], [-0.0, 3.37, 8.77], [-4.7, 5.66, 9.38], [0.0, 0.01, 10.27], [1.57, 3.75, 11.17], [-0.0, 1.41, 11.71], [-4.7, 7.02, 12.61], [0.0, 3.26, 13.54], [-4.7, 5.61, 14.03], [0.0, 0.0, 14.96], [1.57, 3.76, 15.88], [0.0, 1.42, 16.37], [-4.7, 7.02, 17.3], [0.0, 3.26, 18.22], [-4.7, 5.61, 18.72], [0.0, 0.0, 19.64], [1.56, 3.77, 20.56], [-0.01, 1.42, 21.08], [1.56, 2.34, 21.96], [-0.0, 3.27, 22.93], [-4.67, 5.62, 23.39], [-3.08, 9.31, 24.32], [1.61, 3.42, 25.29], [-0.0, 6.41, 6.92], [-1.57, 2.31, 7.89], [-3.13, 3.37, 8.77], [1.57, 5.66, 9.38], [0.0, 4.69, 10.27], [-1.56, 3.75, 11.17], [-0.0, 6.09, 11.71], [-1.57, 2.34, 12.61], [-3.13, 3.26, 13.54], [1.57, 5.61, 14.03], [0.0, 4.68, 14.96], [-1.57, 3.76, 15.88], [-0.0, 6.1, 16.37], [-1.57, 2.34, 17.3], [-3.13, 3.26, 18.22], [1.57, 5.61, 18.72], [0.0, 4.68, 19.64], [-1.56, 3.76, 20.57], [0.0, 6.08, 21.09], [-1.57, 2.34, 21.99], [-3.13, 3.28, 22.87], [1.57, 5.56, 23.43], [-0.02, 4.71, 24.27], [-1.69, 3.39, 25.17], [-2.93, 3.31, 43.48], [-3.31, 7.98, 43.17], [0.24, 3.37, 43.1], [1.57, 4.83, 42.45], [-1.47, 7.83, 42.65], [-4.61, 6.72, 42.31], [-1.54, 4.14, 42.4], [-3.08, 5.52, 41.71], [-0.18, 5.58, 41.71], [0.07, 0.93, 41.53], [1.59, 3.29, 40.71], [-1.75, 3.24, 40.61], [-1.47, 7.96, 40.6], [-3.16, 4.93, 39.82], [-0.07, 2.61, 39.81], [-0.03, 6.57, 39.9], [-3.11, 8.94, 39.85], [1.68, 5.64, 39.13], [-4.88, 5.6, 39.02], [-1.52, 5.62, 38.84], [-3.08, 3.28, 38.26], [-3.31, 7.95, 38.08], [0.11, 3.28, 37.98], [1.54, 4.98, 37.23], [-1.59, 7.32, 37.26], [-4.7, 6.6, 37.24], [-1.56, 4.25, 37.25], [-3.02, 5.62, 36.52], [-0.18, 5.6, 36.41], [0.05, 0.94, 36.24], [1.62, 3.28, 35.66], [-1.74, 3.27, 35.49], [-1.46, 7.96, 35.39], [-3.16, 4.98, 34.64], [-0.03, 2.64, 34.67], [0.0, 6.6, 34.65], [-3.13, 8.94, 34.66], [1.68, 5.62, 33.92], [-4.87, 5.6, 33.82], [-1.51, 5.62, 33.64], [-3.08, 3.28, 33.07], [-3.31, 7.95, 32.89], [0.11, 3.28, 32.79], [1.54, 4.98, 32.05], [-1.59, 7.32, 32.07], [-4.7, 6.6, 32.05], [-1.56, 4.25, 32.06], [-3.02, 5.62, 31.33], [-0.18, 5.6, 31.22], [0.05, 0.94, 31.03], [1.63, 3.28, 30.48], [-1.75, 3.26, 30.3], [-1.45, 7.98, 30.2], [-3.22, 5.01, 29.48], [-0.02, 2.59, 29.53], [-0.01, 6.61, 29.47], [-3.14, 8.91, 29.41], [1.64, 5.59, 28.74], [-4.89, 5.59, 28.63], [-1.56, 5.62, 28.54], [-3.08, 3.19, 27.81], [-3.27, 7.88, 27.67], [0.07, 3.21, 27.68], [1.56, 5.38, 26.8], [-1.57, 7.19, 26.76], [-4.72, 6.63, 26.85], [-1.53, 4.27, 27.01], [-3.01, 5.64, 26.12], [-0.22, 5.52, 26.04], [0.07, 1.02, 25.91]], "relaxed_positions_A": [[-3.14, 6.41, 6.92], [-1.57, 6.99, 7.89], [-3.13, 8.05, 8.77], [-1.56, 5.66, 9.38], [-3.13, 4.69, 10.27], [-4.7, 3.75, 11.17], [-3.13, 6.09, 11.71], [-1.57, 7.02, 12.61], [-3.13, 7.95, 13.54], [-1.57, 5.61, 14.03], [-3.13, 4.68, 14.96], [-4.7, 3.76, 15.88], [-3.13, 6.1, 16.37], [-1.57, 7.02, 17.3], [-3.13, 7.95, 18.22], [-1.57, 5.61, 18.72], [-3.13, 4.68, 19.64], [-4.7, 3.76, 20.55], [-3.12, 6.11, 21.04], [-1.56, 7.03, 21.98], [-3.14, 7.97, 22.86], [-1.6, 5.58, 23.37], [-3.17, 4.71, 24.33], [-4.64, 3.46, 25.04], [-0.0, 1.72, 6.92], [-4.7, 6.99, 7.89], [-0.0, 3.37, 8.77], [-4.7, 5.66, 9.38], [0.0, 0.01, 10.27], [1.57, 3.75, 11.17], [-0.0, 1.41, 11.71], [-4.7, 7.02, 12.61], [0.0, 3.26, 13.54], [-4.7, 5.61, 14.03], [0.0, 0.0, 14.96], [1.57, 3.76, 15.88], [0.0, 1.42, 16.37], [-4.7, 7.02, 17.3], [0.0, 3.26, 18.22], [-4.7, 5.61, 18.72], [0.0, 0.0, 19.64], [1.56, 3.76, 20.55], [-0.01, 1.42, 21.07], [1.56, 2.34, 21.96], [-0.0, 3.27, 22.91], [-4.67, 5.61, 23.37], [-3.08, 9.31, 24.32], [1.61, 3.41, 25.26], [-0.0, 6.41, 6.92], [-1.57, 2.31, 7.89], [-3.13, 3.37, 8.77], [1.57, 5.66, 9.38], [0.0, 4.69, 10.27], [-1.56, 3.75, 11.17], [-0.0, 6.09, 11.71], [-1.57, 2.34, 12.61], [-3.13, 3.26, 13.54], [1.57, 5.61, 14.03], [0.0, 4.68, 14.96], [-1.57, 3.76, 15.88], [0.0, 6.1, 16.37], [-1.57, 2.34, 17.3], [-3.13, 3.26, 18.22], [1.57, 5.61, 18.72], [0.0, 4.68, 19.64], [-1.56, 3.75, 20.55], [0.0, 6.08, 21.07], [-1.57, 2.34, 22.0], [-3.12, 3.3, 22.84], [1.57, 5.55, 23.41], [-0.01, 4.7, 24.26], [-1.69, 3.4, 25.15], [-2.93, 3.32, 43.46], [-3.31, 7.99, 43.14], [0.24, 3.38, 43.08], [1.57, 4.84, 42.43], [-1.47, 7.84, 42.63], [-4.6, 6.73, 42.29], [-1.54, 4.15, 42.38], [-3.07, 5.53, 41.68], [-0.18, 5.59, 41.69], [0.07, 0.94, 41.51], [1.59, 3.3, 40.68], [-1.75, 3.25, 40.58], [-1.46, 7.97, 40.58], [-3.15, 4.94, 39.79], [-0.07, 2.62, 39.78], [-0.03, 6.58, 39.88], [-3.11, 8.95, 39.82], [1.68, 5.65, 39.11], [-4.88, 5.61, 38.99], [-1.52, 5.63, 38.82], [-3.08, 3.29, 38.24], [-3.31, 7.96, 38.06], [0.11, 3.29, 37.96], [1.54, 4.99, 37.21], [-1.59, 7.33, 37.24], [-4.69, 6.61, 37.22], [-1.56, 4.26, 37.23], [-3.02, 5.63, 36.49], [-0.18, 5.62, 36.39], [0.05, 0.95, 36.21], [1.62, 3.29, 35.64], [-1.74, 3.28, 35.46], [-1.45, 7.98, 35.37], [-3.16, 4.99, 34.62], [-0.02, 2.65, 34.65], [0.0, 6.61, 34.63], [-3.13, 8.95, 34.64], [1.68, 5.63, 33.9], [-4.87, 5.62, 33.8], [-1.51, 5.63, 33.62], [-3.08, 3.29, 33.05], [-3.31, 7.96, 32.87], [0.11, 3.29, 32.77], [1.54, 4.99, 32.02], [-1.59, 7.33, 32.05], [-4.69, 6.61, 32.03], [-1.56, 4.26, 32.04], [-3.02, 5.63, 31.3], [-0.18, 5.62, 31.2], [0.05, 0.95, 31.0], [1.63, 3.28, 30.45], [-1.75, 3.27, 30.28], [-1.45, 7.99, 30.17], [-3.22, 5.03, 29.46], [-0.02, 2.6, 29.52], [-0.01, 6.62, 29.45], [-3.14, 8.92, 29.39], [1.63, 5.6, 28.73], [-4.88, 5.58, 28.59], [-1.55, 5.63, 28.51], [-3.07, 3.19, 27.78], [-3.28, 7.88, 27.65], [0.06, 3.2, 27.65], [1.57, 5.41, 26.79], [-1.58, 7.2, 26.75], [-4.72, 6.64, 26.84], [-1.53, 4.27, 26.99], [-3.02, 5.64, 26.1], [-0.21, 5.51, 26.02], [0.07, 1.03, 25.88]], "largest_force_eV_per_A": 0.068}, "run_times": ["structure search with the learned potential PET-MAD and D3 (142 atoms): 389 s on 16 vCPUs (AMD EPYC).", "r²SCAN+rVV10 potentials and edges of a bulk crystal in our DFT code, 2 runs (6 to 10 atoms): 5 to 10 s each on 16 vCPUs (AMD EPYC).", "HSE06 band edges of a bulk crystal in our DFT code, 2 runs (6 to 10 atoms): 7 to 19 s each on 16 vCPUs (AMD EPYC).", "r²SCAN+rVV10 relaxation of a slab in our DFT code, 3 runs (70 to 142 atoms): 36 to 466 s each on 16 vCPUs (AMD EPYC).", "r²SCAN+rVV10 single point of a slab in our DFT code, 3 runs (70 to 142 atoms): 28 to 120 s each on 16 vCPUs (AMD EPYC)."]}